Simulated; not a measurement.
{"series": "Reactions of MoOCl3 in the gas: addition at Mo–O", "what_changes": "the other molecule", "about": "These values are gathered from the members' own records, and the series may have further members that aren't given here. A pair of members is compared in the methods that have both. The methods disagree on it if two put it in opposite orders, each by more than any stated margin, and it's otherwise too close to tell if one is within that margin. Signs are counted likewise. A percentage is null where the mean size is within the margin. Agreement between methods doesn't show that they're right.", "quantities": [{"quantity": "the reaction's enthalpy at 298 K, in kJ/mol", "methods_and_checks": ["Single points in def2-TZVPD in PySCF, on ωB97X-D3(BJ) structures (or in a few cases ωB97X-V's) that the learned potential OrbMol-v2 proposed, with harmonic thermal terms. Each is one reaction of free molecules in the gas, which was listed by rule, and the pair may react faster in another way. Against measurements on small molecules, ωB97M-V missed three of our five marks. Its reaction enthalpies are off by 7 kJ/mol on average (8%) in 27 cases with no transition metal, which passed, and by 20 (24%) in 14 with one, which missed. Its 16 rates of abstraction are off threefold on average, which passed. Its 12 other rates are off twentyfold, and their changes between like cases by 106%, which missed. The worst are its only two of transition metals: Ti(NMe2)4 with NH3 is ten million times too slow, for no known reason, and Fe(CO)4 with H2, which changes spin, 20,000 times too fast. Its 20 activation energies are off by 7 kJ/mol (42%), which missed. In that order CCSD(T), which lacks that Ti case, is off by 6%, 16%, elevenfold, eightfold and 21%. Four more cases have no calculated rate. Nearly all the rates are of silanes and germanes, and none is of Mo, W, Ru, Rh or Ir, nor of an exchange between centres, a silylation, an addition to an oxo or a transfer of O."], "members": [{"member": "MoOCl3 + BCl3 → Mo(BCl2O)Cl4", "note": "Its own record has doubts.", "ωB97M-V": -23.4, "PW6B95-D3(BJ)": -40.2, "PBE0-D3(BJ)": -36.5, "r²SCAN-D4": -44.8}, {"member": "MoOCl3 + BH3 → MoH(BH2O)Cl3", "note": "Its own record has doubts.", "ωB97M-V": -80.4, "PW6B95-D3(BJ)": -84.1, "PBE0-D3(BJ)": -87.7, "r²SCAN-D4": -82.7}, {"member": "MoOCl3 + CH3OH → Mo(CH3O)(OH)Cl3", "note": "Its own record has doubts.", "ωB97M-V": -29.2, "PW6B95-D3(BJ)": -32.0, "PBE0-D3(BJ)": -34.9, "r²SCAN-D4": -44.7}, {"member": "MoOCl3 + H2 → MoH(OH)Cl3", "note": "Its own record has doubts.", "ωB97M-V": 61.1, "PW6B95-D3(BJ)": 66.5, "PBE0-D3(BJ)": 57.3, "r²SCAN-D4": 72.0}, {"member": "MoOCl3 + H2O → Mo(OH)2Cl3", "note": "Its own record has doubts.", "ωB97M-V": 2.0, "PW6B95-D3(BJ)": 2.0, "PBE0-D3(BJ)": -1.4, "r²SCAN-D4": -11.7}, {"member": "MoOCl3 + HCl → Mo(OH)Cl4", "note": "Its own record has doubts.", "ωB97M-V": 12.6, "PW6B95-D3(BJ)": 1.1, "PBE0-D3(BJ)": -2.3, "r²SCAN-D4": -8.5}, {"member": "MoOCl3 + HI → Mo(OH)Cl3I", "note": "Its own record has doubts.", "ωB97M-V": 8.9, "PW6B95-D3(BJ)": -10.0, "PBE0-D3(BJ)": -12.4, "r²SCAN-D4": -12.6}, {"member": "MoOCl3 + N2H4 → Mo(NH2NH)(OH)Cl3", "note": "Its own record has doubts.", "ωB97M-V": -47.3, "PW6B95-D3(BJ)": -49.9, "PBE0-D3(BJ)": -54.9, "r²SCAN-D4": -56.4}, {"member": "MoOCl3 + NH3 → Mo(NH2)(OH)Cl3", "note": "Its own record has doubts.", "ωB97M-V": -2.9, "PW6B95-D3(BJ)": -2.9, "PBE0-D3(BJ)": -8.7, "r²SCAN-D4": -9.4}, {"member": "MoOCl3 + Si2H6 → Mo(SiH3O)(SiH3)Cl3", "note": "Its own record has doubts.", "ωB97M-V": -64.5, "PW6B95-D3(BJ)": -60.2, "PBE0-D3(BJ)": -54.2, "r²SCAN-D4": -43.9}, {"member": "MoOCl3 + SiH2Cl2 → Mo(SiH2ClO)Cl4", "note": "Its own record has doubts.", "ωB97M-V": -15.6, "PW6B95-D3(BJ)": -27.6, "PBE0-D3(BJ)": -24.8, "r²SCAN-D4": -28.8}, {"member": "MoOCl3 + SiH4 → Mo(SiH3)(OH)Cl3", "note": "Its own record has doubts.", "ωB97M-V": 48.5, "PW6B95-D3(BJ)": 47.8, "PBE0-D3(BJ)": 40.6, "r²SCAN-D4": 60.0}, {"member": "MoOCl3 + SiH4 → MoH(SiH3O)Cl3", "note": "Its own record has doubts.", "ωB97M-V": -34.7, "PW6B95-D3(BJ)": -31.6, "PBE0-D3(BJ)": -33.1, "r²SCAN-D4": -25.6}], "agreement": {"margin": 4.0, "all methods": {"on_each_member's_sign": {"agree": 9, "disagree": 2, "too_close_to_tell": 2}, "on_each_pair's_order": {"agree": 65, "disagree": 6, "too_close_to_tell": 7}}, "PW6B95-D3(BJ) against ωB97M-V": {"on_each_member's_sign": {"agree": 9, "disagree": 1, "too_close_to_tell": 3}, "on_each_pair's_order": {"agree": 69, "disagree": 4, "too_close_to_tell": 5}, "mean_difference": -4.32, "mean_absolute_difference_as_percent_of_the_mean_size": 19.0, "mean_absolute_difference_in_changes_between_members_as_percent_of_their_mean_size": 19.0}, "PBE0-D3(BJ) against ωB97M-V": {"on_each_member's_sign": {"agree": 9, "disagree": 1, "too_close_to_tell": 3}, "on_each_pair's_order": {"agree": 70, "disagree": 1, "too_close_to_tell": 7}, "mean_difference": -6.78, "mean_absolute_difference_as_percent_of_the_mean_size": 26.0, "mean_absolute_difference_in_changes_between_members_as_percent_of_their_mean_size": 17.8}, "r²SCAN-D4 against ωB97M-V": {"on_each_member's_sign": {"agree": 9, "disagree": 2, "too_close_to_tell": 2}, "on_each_pair's_order": {"agree": 65, "disagree": 3, "too_close_to_tell": 10}, "mean_difference": -5.55, "mean_absolute_difference_as_percent_of_the_mean_size": 40.9, "mean_absolute_difference_in_changes_between_members_as_percent_of_their_mean_size": 34.7}}}, {"quantity": "the enthalpy of the fastest path's highest saddle over the free reactants at 298 K, in kJ/mol", "methods_and_checks": ["Single points in def2-TZVPD in PySCF, on ωB97X-D3(BJ) structures (or in a few cases ωB97X-V's) that the learned potential OrbMol-v2 proposed, with harmonic thermal terms. Each is one reaction of free molecules in the gas, which was listed by rule, and the pair may react faster in another way. Against measurements on small molecules, ωB97M-V missed three of our five marks. Its reaction enthalpies are off by 7 kJ/mol on average (8%) in 27 cases with no transition metal, which passed, and by 20 (24%) in 14 with one, which missed. Its 16 rates of abstraction are off threefold on average, which passed. Its 12 other rates are off twentyfold, and their changes between like cases by 106%, which missed. The worst are its only two of transition metals: Ti(NMe2)4 with NH3 is ten million times too slow, for no known reason, and Fe(CO)4 with H2, which changes spin, 20,000 times too fast. Its 20 activation energies are off by 7 kJ/mol (42%), which missed. In that order CCSD(T), which lacks that Ti case, is off by 6%, 16%, elevenfold, eightfold and 21%. Four more cases have no calculated rate. Nearly all the rates are of silanes and germanes, and none is of Mo, W, Ru, Rh or Ir, nor of an exchange between centres, a silylation, an addition to an oxo or a transfer of O."], "members": [{"member": "MoOCl3 + BCl3 → Mo(BCl2O)Cl4", "note": "Its own record has doubts.", "ωB97M-V": 1.6, "PW6B95-D3(BJ)": -0.8, "PBE0-D3(BJ)": -3.1, "r²SCAN-D4": -2.5}, {"member": "MoOCl3 + BH3 → MoH(BH2O)Cl3", "note": "Its own record has doubts.", "ωB97M-V": -20.8, "PW6B95-D3(BJ)": -24.8, "PBE0-D3(BJ)": -28.7, "r²SCAN-D4": -24.2}, {"member": "MoOCl3 + CH3OH → Mo(CH3O)(OH)Cl3", "note": "Its own record has doubts.", "ωB97M-V": 67.4, "PW6B95-D3(BJ)": 62.6, "PBE0-D3(BJ)": 55.6, "r²SCAN-D4": 42.3}, {"member": "MoOCl3 + H2 → MoH(OH)Cl3", "note": "Its own record has doubts.", "ωB97M-V": 160.6, "PW6B95-D3(BJ)": 160.3, "PBE0-D3(BJ)": 146.8, "r²SCAN-D4": 151.6}, {"member": "MoOCl3 + H2O → Mo(OH)2Cl3", "note": "Its own record has doubts.", "ωB97M-V": 77.8, "PW6B95-D3(BJ)": 75.0, "PBE0-D3(BJ)": 67.9, "r²SCAN-D4": 55.7}, {"member": "MoOCl3 + HCl → Mo(OH)Cl4", "note": "Its own record has doubts.", "ωB97M-V": 54.9, "PW6B95-D3(BJ)": 46.9, "PBE0-D3(BJ)": 37.5, "r²SCAN-D4": 29.4}, {"member": "MoOCl3 + HI → Mo(OH)Cl3I", "note": "Its own record has doubts.", "ωB97M-V": 57.6, "PW6B95-D3(BJ)": 44.2, "PBE0-D3(BJ)": 34.3, "r²SCAN-D4": 31.7}, {"member": "MoOCl3 + N2H4 → Mo(NH2NH)(OH)Cl3", "note": "Its own record has doubts.", "ωB97M-V": 45.6, "PW6B95-D3(BJ)": 38.0, "PBE0-D3(BJ)": 27.9, "r²SCAN-D4": 20.2}, {"member": "MoOCl3 + NH3 → Mo(NH2)(OH)Cl3", "note": "Its own record has doubts.", "ωB97M-V": 98.5, "PW6B95-D3(BJ)": 97.5, "PBE0-D3(BJ)": 86.6, "r²SCAN-D4": 83.3}, {"member": "MoOCl3 + Si2H6 → Mo(SiH3O)(SiH3)Cl3", "note": "Its own record has doubts.", "ωB97M-V": 68.6, "PW6B95-D3(BJ)": 62.4, "PBE0-D3(BJ)": 65.2, "r²SCAN-D4": 73.7}, {"member": "MoOCl3 + SiH2Cl2 → Mo(SiH2ClO)Cl4", "note": "Its own record has doubts.", "ωB97M-V": 57.8, "PW6B95-D3(BJ)": 46.0, "PBE0-D3(BJ)": 47.5, "r²SCAN-D4": 45.7}, {"member": "MoOCl3 + SiH4 → Mo(SiH3)(OH)Cl3", "note": "Its own record has doubts.", "ωB97M-V": 148.9, "PW6B95-D3(BJ)": 142.3, "PBE0-D3(BJ)": 129.6, "r²SCAN-D4": 139.5}, {"member": "MoOCl3 + SiH4 → MoH(SiH3O)Cl3", "note": "Its own record has doubts.", "ωB97M-V": 69.9, "PW6B95-D3(BJ)": 62.2, "PBE0-D3(BJ)": 58.1, "r²SCAN-D4": 61.0}], "agreement": {"margin": 4.0, "all methods": {"on_each_member's_sign": {"agree": 12, "disagree": 0, "too_close_to_tell": 1}, "on_each_pair's_order": {"agree": 69, "disagree": 2, "too_close_to_tell": 7}}, "PW6B95-D3(BJ) against ωB97M-V": {"on_each_member's_sign": {"agree": 12, "disagree": 0, "too_close_to_tell": 1}, "on_each_pair's_order": {"agree": 72, "disagree": 0, "too_close_to_tell": 6}, "mean_difference": -5.89, "mean_absolute_difference_as_percent_of_the_mean_size": 8.2, "mean_absolute_difference_in_changes_between_members_as_percent_of_their_mean_size": 8.3}, "PBE0-D3(BJ) against ωB97M-V": {"on_each_member's_sign": {"agree": 12, "disagree": 0, "too_close_to_tell": 1}, "on_each_pair's_order": {"agree": 71, "disagree": 0, "too_close_to_tell": 7}, "mean_difference": -12.6, "mean_absolute_difference_as_percent_of_the_mean_size": 17.5, "mean_absolute_difference_in_changes_between_members_as_percent_of_their_mean_size": 12.2}, "r²SCAN-D4 against ωB97M-V": {"on_each_member's_sign": {"agree": 12, "disagree": 0, "too_close_to_tell": 1}, "on_each_pair's_order": {"agree": 69, "disagree": 2, "too_close_to_tell": 7}, "mean_difference": -13.9, "mean_absolute_difference_as_percent_of_the_mean_size": 20.6, "mean_absolute_difference_in_changes_between_members_as_percent_of_their_mean_size": 21.6}}}]}